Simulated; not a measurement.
{"series": "Reactions of Ni(CH2CHCH2)Cp in the gas: exchange at Ni–Cp", "what_changes": "the other molecule", "about": "These values are gathered from the members' own records, and the series may have further members that aren't given here. A pair of members is compared in the methods that have both. The methods disagree on it if two put it in opposite orders, each by more than any stated margin, and it's otherwise too close to tell if one is within that margin. Signs are counted likewise. A percentage is null where the mean size is within the margin. Agreement between methods doesn't show that they're right.", "quantities": [{"quantity": "the reaction's enthalpy at 298 K, in kJ/mol", "methods_and_checks": ["Single points in def2-TZVPD in PySCF, on ωB97X-D3(BJ) structures (or in a few cases ωB97X-V's) that the learned potential OrbMol-v2 proposed, with harmonic thermal terms. Each is one reaction of free molecules in the gas, which was listed by rule, and the pair may react faster in another way. Against measurements on small molecules, ωB97M-V missed three of our five marks. Its reaction enthalpies are off by 7 kJ/mol on average (8%) in 27 cases with no transition metal, which passed, and by 20 (24%) in 14 with one, which missed. Its 16 rates of abstraction are off threefold on average, which passed. Its 12 other rates are off twentyfold, and their changes between like cases by 106%, which missed. The worst are its only two of transition metals: Ti(NMe2)4 with NH3 is ten million times too slow, for no known reason, and Fe(CO)4 with H2, which changes spin, 20,000 times too fast. Its 20 activation energies are off by 7 kJ/mol (42%), which missed. In that order CCSD(T), which lacks that Ti case, is off by 6%, 16%, elevenfold, eightfold and 21%. Four more cases have no calculated rate. Nearly all the rates are of silanes and germanes, and none is of Mo, W, Ru, Rh or Ir, nor of an exchange between centres, a silylation, an addition to an oxo or a transfer of O."], "members": [{"member": "Ni(CH2CHCH2)Cp + Al(CH3)3 → Ni(CH2CHCH2)(CH3) + Al(CH3)2Cp (Cp is cyclopentadienyl, C5H5)", "note": "Its own record has doubts.", "ωB97M-V": 134.6, "PW6B95-D3(BJ)": 130.6, "PBE0-D3(BJ)": 131.7, "r²SCAN-D4": 147.2}, {"member": "Ni(CH2CHCH2)Cp + AlCl3 → Ni(CH2CHCH2)Cl + AlCpCl2 (Cp is cyclopentadienyl, C5H5)", "note": "Its own record has doubts.", "ωB97M-V": 96.3, "PW6B95-D3(BJ)": 88.5, "PBE0-D3(BJ)": 89.0, "r²SCAN-D4": 108.3}, {"member": "Ni(CH2CHCH2)Cp + AlH3 → NiH(CH2CHCH2) + AlH2Cp (Cp is cyclopentadienyl, C5H5)", "note": "Its own record has doubts.", "ωB97M-V": 110.5, "PW6B95-D3(BJ)": 108.7, "PBE0-D3(BJ)": 109.0, "r²SCAN-D4": 128.6}, {"member": "Ni(CH2CHCH2)Cp + CH3C(O)OH → Ni(CH2CHCH2)(CH3C(O)O) + CpH (Cp is cyclopentadienyl, C5H5)", "note": "Its own record has doubts.", "ωB97M-V": 23.0, "PW6B95-D3(BJ)": 27.9, "PBE0-D3(BJ)": 30.3, "r²SCAN-D4": 35.8}, {"member": "Ni(CH2CHCH2)Cp + CH3CH2OH → Ni(CH2CHCH2)(CH3CH2O) + CpH (Cp is cyclopentadienyl, C5H5)", "note": "Its own record has doubts.", "ωB97M-V": 124.3, "PW6B95-D3(BJ)": 126.2, "PBE0-D3(BJ)": 122.3, "r²SCAN-D4": 124.2}, {"member": "Ni(CH2CHCH2)Cp + CH3OH → Ni(CH2CHCH2)(CH3O) + CpH (Cp is cyclopentadienyl, C5H5)", "note": "Its own record has doubts.", "ωB97M-V": 135.8, "PW6B95-D3(BJ)": 137.4, "PBE0-D3(BJ)": 133.1, "r²SCAN-D4": 133.2}, {"member": "Ni(CH2CHCH2)Cp + CH3SH → Ni(CH2CHCH2)(CH3S) + CpH (Cp is cyclopentadienyl, C5H5)", "note": "Its own record has doubts.", "ωB97M-V": 80.2, "PW6B95-D3(BJ)": 80.1, "PBE0-D3(BJ)": 75.1, "r²SCAN-D4": 84.0}, {"member": "Ni(CH2CHCH2)Cp + HBr → Ni(CH2CHCH2)Br + CpH (Cp is cyclopentadienyl, C5H5)", "note": "Its own record has doubts.", "ωB97M-V": 30.3, "PW6B95-D3(BJ)": 32.2, "PBE0-D3(BJ)": 28.2, "r²SCAN-D4": 43.9}, {"member": "Ni(CH2CHCH2)Cp + HCOOH → Ni(CH2CHCH2)(HCOO) + CpH (Cp is cyclopentadienyl, C5H5)", "note": "Its own record has doubts.", "ωB97M-V": 25.9, "PW6B95-D3(BJ)": 30.9, "PBE0-D3(BJ)": 33.8, "r²SCAN-D4": 40.1}, {"member": "Ni(CH2CHCH2)Cp + HCl → Ni(CH2CHCH2)Cl + CpH (Cp is cyclopentadienyl, C5H5)", "note": "Its own record has doubts.", "ωB97M-V": 45.2, "PW6B95-D3(BJ)": 47.8, "PBE0-D3(BJ)": 44.2, "r²SCAN-D4": 57.3}, {"member": "Ni(CH2CHCH2)Cp + HI → Ni(CH2CHCH2)I + CpH (Cp is cyclopentadienyl, C5H5)", "note": "Its own record has doubts.", "ωB97M-V": 25.7, "PW6B95-D3(BJ)": 25.8, "PBE0-D3(BJ)": 20.9, "r²SCAN-D4": 38.5}, {"member": "Ni(CH2CHCH2)Cp + N2H4 → Ni(CH2CHCH2)(NH2NH) + CpH (Cp is cyclopentadienyl, C5H5)", "note": "Its own record has doubts.", "ωB97M-V": 81.4, "PW6B95-D3(BJ)": 83.5, "PBE0-D3(BJ)": 79.2, "r²SCAN-D4": 80.1}, {"member": "Ni(CH2CHCH2)Cp + PH3 → Ni(CH2CHCH2)(PH2) + CpH (Cp is cyclopentadienyl, C5H5)", "note": "Its own record has doubts.", "ωB97M-V": 137.3, "PW6B95-D3(BJ)": 135.5, "PBE0-D3(BJ)": 125.4, "r²SCAN-D4": 136.5}, {"member": "Ni(CH2CHCH2)Cp + SiH4 → Ni(CH2CHCH2)(SiH3) + CpH (Cp is cyclopentadienyl, C5H5)", "note": "Its own record has doubts.", "ωB97M-V": 147.8, "PW6B95-D3(BJ)": 149.8, "PBE0-D3(BJ)": 141.3, "r²SCAN-D4": 151.7}], "agreement": {"margin": 4.0, "all methods": {"on_each_member's_sign": {"agree": 14, "disagree": 0}, "on_each_pair's_order": {"agree": 80, "disagree": 4, "too_close_to_tell": 7}}, "PW6B95-D3(BJ) against ωB97M-V": {"on_each_member's_sign": {"agree": 14, "disagree": 0}, "on_each_pair's_order": {"agree": 83, "disagree": 0, "too_close_to_tell": 8}, "mean_difference": 0.471, "mean_absolute_difference_as_percent_of_the_mean_size": 3.1, "mean_absolute_difference_in_changes_between_members_as_percent_of_their_mean_size": 6.9}, "PBE0-D3(BJ) against ωB97M-V": {"on_each_member's_sign": {"agree": 14, "disagree": 0}, "on_each_pair's_order": {"agree": 81, "disagree": 1, "too_close_to_tell": 9}, "mean_difference": -2.49, "mean_absolute_difference_as_percent_of_the_mean_size": 5.4, "mean_absolute_difference_in_changes_between_members_as_percent_of_their_mean_size": 10.1}, "r²SCAN-D4 against ωB97M-V": {"on_each_member's_sign": {"agree": 14, "disagree": 0}, "on_each_pair's_order": {"agree": 82, "disagree": 1, "too_close_to_tell": 8}, "mean_difference": 7.94, "mean_absolute_difference_as_percent_of_the_mean_size": 10.1, "mean_absolute_difference_in_changes_between_members_as_percent_of_their_mean_size": 14.4}}}, {"quantity": "the enthalpy of the fastest path's highest saddle over the free reactants at 298 K, in kJ/mol", "methods_and_checks": ["Single points in def2-TZVPD in PySCF, on ωB97X-D3(BJ) structures (or in a few cases ωB97X-V's) that the learned potential OrbMol-v2 proposed, with harmonic thermal terms. Each is one reaction of free molecules in the gas, which was listed by rule, and the pair may react faster in another way. Against measurements on small molecules, ωB97M-V missed three of our five marks. Its reaction enthalpies are off by 7 kJ/mol on average (8%) in 27 cases with no transition metal, which passed, and by 20 (24%) in 14 with one, which missed. Its 16 rates of abstraction are off threefold on average, which passed. Its 12 other rates are off twentyfold, and their changes between like cases by 106%, which missed. The worst are its only two of transition metals: Ti(NMe2)4 with NH3 is ten million times too slow, for no known reason, and Fe(CO)4 with H2, which changes spin, 20,000 times too fast. Its 20 activation energies are off by 7 kJ/mol (42%), which missed. In that order CCSD(T), which lacks that Ti case, is off by 6%, 16%, elevenfold, eightfold and 21%. Four more cases have no calculated rate. Nearly all the rates are of silanes and germanes, and none is of Mo, W, Ru, Rh or Ir, nor of an exchange between centres, a silylation, an addition to an oxo or a transfer of O."], "members": [{"member": "Ni(CH2CHCH2)Cp + Al(CH3)3 → Ni(CH2CHCH2)(CH3) + Al(CH3)2Cp (Cp is cyclopentadienyl, C5H5)", "note": "Its own record has doubts.", "ωB97M-V": 39.4, "PW6B95-D3(BJ)": 32.4, "PBE0-D3(BJ)": 34.6, "r²SCAN-D4": 36.6}, {"member": "Ni(CH2CHCH2)Cp + AlCl3 → Ni(CH2CHCH2)Cl + AlCpCl2 (Cp is cyclopentadienyl, C5H5)", "note": "Its own record has doubts.", "ωB97M-V": -36.2, "PW6B95-D3(BJ)": -40.6, "PBE0-D3(BJ)": -41.7, "r²SCAN-D4": -34.8}, {"member": "Ni(CH2CHCH2)Cp + AlH3 → NiH(CH2CHCH2) + AlH2Cp (Cp is cyclopentadienyl, C5H5)", "note": "Its own record has doubts.", "ωB97M-V": -7.8, "PW6B95-D3(BJ)": -14.6, "PBE0-D3(BJ)": -16.7, "r²SCAN-D4": -19.7}, {"member": "Ni(CH2CHCH2)Cp + CH3C(O)OH → Ni(CH2CHCH2)(CH3C(O)O) + CpH (Cp is cyclopentadienyl, C5H5)", "note": "Its own record has doubts.", "ωB97M-V": 62.1, "PW6B95-D3(BJ)": 66.8, "PBE0-D3(BJ)": 50.6, "r²SCAN-D4": 43.2}, {"member": "Ni(CH2CHCH2)Cp + CH3CH2OH → Ni(CH2CHCH2)(CH3CH2O) + CpH (Cp is cyclopentadienyl, C5H5)", "note": "Its own record has doubts.", "ωB97M-V": 82.2, "PW6B95-D3(BJ)": 88.2, "PBE0-D3(BJ)": 72.8, "r²SCAN-D4": 65.4}, {"member": "Ni(CH2CHCH2)Cp + CH3OH → Ni(CH2CHCH2)(CH3O) + CpH (Cp is cyclopentadienyl, C5H5)", "note": "Its own record has doubts.", "ωB97M-V": 83.6, "PW6B95-D3(BJ)": 89.1, "PBE0-D3(BJ)": 74.1, "r²SCAN-D4": 66.3}, {"member": "Ni(CH2CHCH2)Cp + CH3SH → Ni(CH2CHCH2)(CH3S) + CpH (Cp is cyclopentadienyl, C5H5)", "note": "Its own record has doubts.", "ωB97M-V": 63.4, "PW6B95-D3(BJ)": 58.9, "PBE0-D3(BJ)": 36.8, "r²SCAN-D4": 37.2}, {"member": "Ni(CH2CHCH2)Cp + HBr → Ni(CH2CHCH2)Br + CpH (Cp is cyclopentadienyl, C5H5)", "note": "Its own record has doubts.", "ωB97M-V": 51.7, "PW6B95-D3(BJ)": 42.5, "PBE0-D3(BJ)": 30.3, "r²SCAN-D4": 21.5}, {"member": "Ni(CH2CHCH2)Cp + HCOOH → Ni(CH2CHCH2)(HCOO) + CpH (Cp is cyclopentadienyl, C5H5)", "note": "Its own record has doubts.", "ωB97M-V": 59.1, "PW6B95-D3(BJ)": 63.6, "PBE0-D3(BJ)": 47.4, "r²SCAN-D4": 40.4}, {"member": "Ni(CH2CHCH2)Cp + HI → Ni(CH2CHCH2)I + CpH (Cp is cyclopentadienyl, C5H5)", "note": "Its own record has doubts.", "ωB97M-V": 47.6, "PW6B95-D3(BJ)": 35.5, "PBE0-D3(BJ)": 21.2, "r²SCAN-D4": 13.5}, {"member": "Ni(CH2CHCH2)Cp + N2H4 → Ni(CH2CHCH2)(NH2NH) + CpH (Cp is cyclopentadienyl, C5H5)", "note": "Its own record has doubts.", "ωB97M-V": 107.4, "PW6B95-D3(BJ)": 110.0, "PBE0-D3(BJ)": 91.7, "r²SCAN-D4": 82.0}, {"member": "Ni(CH2CHCH2)Cp + PH3 → Ni(CH2CHCH2)(PH2) + CpH (Cp is cyclopentadienyl, C5H5)", "note": "Its own record has doubts.", "ωB97M-V": 102.8, "PW6B95-D3(BJ)": 95.7, "PBE0-D3(BJ)": 67.9, "r²SCAN-D4": 68.4}, {"member": "Ni(CH2CHCH2)Cp + SiH4 → Ni(CH2CHCH2)(SiH3) + CpH (Cp is cyclopentadienyl, C5H5)", "note": "Its own record has doubts.", "ωB97M-V": 117.7, "PW6B95-D3(BJ)": 112.7, "PBE0-D3(BJ)": 90.8, "r²SCAN-D4": 89.6}], "agreement": {"margin": 4.0, "all methods": {"on_each_member's_sign": {"agree": 13, "disagree": 0}, "on_each_pair's_order": {"agree": 67, "disagree": 5, "too_close_to_tell": 6}}, "PW6B95-D3(BJ) against ωB97M-V": {"on_each_member's_sign": {"agree": 13, "disagree": 0}, "on_each_pair's_order": {"agree": 72, "disagree": 1, "too_close_to_tell": 5}, "mean_difference": -2.52, "mean_absolute_difference_as_percent_of_the_mean_size": 9.2, "mean_absolute_difference_in_changes_between_members_as_percent_of_their_mean_size": 14.7}, "PBE0-D3(BJ) against ωB97M-V": {"on_each_member's_sign": {"agree": 13, "disagree": 0}, "on_each_pair's_order": {"agree": 68, "disagree": 5, "too_close_to_tell": 5}, "mean_difference": -16.4, "mean_absolute_difference_as_percent_of_the_mean_size": 24.8, "mean_absolute_difference_in_changes_between_members_as_percent_of_their_mean_size": 22.7}, "r²SCAN-D4 against ωB97M-V": {"on_each_member's_sign": {"agree": 13, "disagree": 0}, "on_each_pair's_order": {"agree": 68, "disagree": 2, "too_close_to_tell": 8}, "mean_difference": -20.3, "mean_absolute_difference_as_percent_of_the_mean_size": 30.9, "mean_absolute_difference_in_changes_between_members_as_percent_of_their_mean_size": 26.1}}}]}